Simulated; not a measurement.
{"film": "amorphous In–Ga–Zn oxide (In:Ga:Zn = 3:1:1)", "defect": "an oxygen vacancy", "series": "Oxygen vacancies in amorphous In–Ga–Zn oxide (In:Ga:Zn = 3:1:1), from site to site", "method": "Plane-wave PAW DFT in our DFT code, at the one k-point (¼, ¼, ¼) and at the film's own fixed lattice. r²SCAN found the structures, with the middle of a smooth cutoff at 330 eV in the searches and then at 540 eV. HSE06, DD-PBE0 and HISS are single points at those structures, at 510 eV. DD-PBE0 has 1/ε∞ = 0.26 of exact exchange, by the film's calculated ε∞, and HISS is a double range-separated hybrid. An even number of electrons was relaxed without spin, and then tested for a lower magnetic state in r²SCAN, but in the hybrids only at saddles with a narrow gap. \"HSE06, relaxed\" is no single point, but has each structure converged again in HSE06. At each charge DFT relaxed starting structures about the site, and for a full shell that stayed there a learned potential proposed more. The lowest form at the site was taken, which needn't be the lowest in the cell. Where hops were searched, it then settled, step by step, into any lower minimum that it reaches with its electrons kept, either over less than 0.2 eV or, if that minimum is no hop away, by a way no higher than its lowest hop. Values are for the settled form unless they say otherwise. A vacancy lies at that O site of the perfect film which is left over when all O are matched to those by the least movement, so it can move while trapped electrons stay on some of the same metals. An ionised one often settles at another site, and its main level then includes that move. Annealing, which wasn't done, would let an ionised one find lower sites and the glass close up further about it, and so raise its levels. A hop moves an O or H by over 1.5 Å to another site, or changes what an H is bonded to. It keeps any trapped electrons at every minimum and saddle on its way, and in r²SCAN has a barrier back of at least 0.15 eV. Its barrier is r²SCAN's highest saddle over the start, with no zero-point energy or correction for images. Where it has several, those within 0.1 eV of that one were tested too, and some lower ones, as where its prefactor is large. Its rate adds the waiting time over any of them that lengthens the wait by a quarter or more in some method. An untested one may still be the slowest. A rate is along that one way, and counts no time in any minimum but the start. A hop's end may fall further. A single hop may be undone, so these aren't the activation energies of diffusion. Climbing-image nudged elastic bands (NEBs) ran towards the likeliest neighbouring minima. A saddle was sought at each hump, and any that converged was relaxed down both sides, until saddles, or NEBs with no hump, joined the two ends, or a few rounds had run. The lowest hops found are given, with each sort of end in turn. Rates are from harmonic transition-state theory with quantum modes and no thermal expansion, times Skodje and Truhlar's tunnelling factor for a parabolic barrier. A prefactor is one saddle's rate divided by exp(−barrier/kT), so it includes the zero-point energy, which the barrier leaves out. Every method's rate has r²SCAN's prefactor, in which any other mode within 15 cm⁻¹ of zero counts as 15. The modes are the whole cell's, at the lower cutoff. Structures and charges are r²SCAN's. In, Ga and Zn count as bonded to O within 2.65, 2.35 and 2.5 Å, and to H within 2.45, 2.2 and 2.25. A bond to O is broken or made if it passes that by 0.15 Å on both sides. Coordinates are in Å from the O, the vacant site, the H or the middle of two H.", "film's_making": "The film is modelled by 8 cubic, periodic and stoichiometric cells of 168 atoms, with no surface and no hydrogen of their own. A learned potential cooled each from a melt, at 10 K/ps from 1,900 to 700 K, at no pressure. r²SCAN relaxed the cells to zero pressure, though a cube keeps a shear stress of about 1 GPa, and aged them: it put a vacancy (neutral, and +2) or a proton at each O, or a hydride beside each metal atom, relaxed, undid that and relaxed again, and kept any form that was over 0.04 eV lower with no O–O or metal–metal bond. A wider search can still find lower ones. A sputtered or ALD film isn't made so, and its structure may differ.", "known_errors": "At 34 sites r²SCAN's search was repeated with twice the effort and another seed. Of their 50 lowest barriers, 37 stayed within 0.05 eV. The rest moved by a median of 24%, and three several-fold, mostly as the defect began in another form. At the full cutoff and with opposite finite differences, 12 hops' r²SCAN prefactors moved by 0.08 of a decade (root mean square; 20%), but the harmonic approximation itself wasn't tested. Converged again in cells eight times as large, in r²SCAN at the lower cutoff, 61 barriers moved by 0.10 eV (root mean square; 12% of their mean), and most where the defect rearranges the film widely. Nine more had saddles whose filled level lay over r²SCAN's conduction edge or within 0.3 eV of it, and at least four of those ionised. Even with their electrons kept at the defect, the nine fell by 25% on average (17% in HSE06 at those structures), and two by over 75%. At the same structures, 31 r²SCAN barriers differed in VASP by 0.05 eV (root mean square; 6%). Against the RPA at the same structures, 36 barriers of defects with H were on average 12% lower in r²SCAN, and 7 to 8% in HSE06 and DD-PBE0, while HISS's scattered by 12%. For 24 of bare vacancies, the root mean square difference was 5% in HSE06 and DD-PBE0, 10% in r²SCAN and 14% in HISS. ", "lab_check": "We found no measured barrier or rate that is known to be this defect's, so these values are unchecked. Models of films' anneals and transistors' drift that were built on like calculations have missed their tests against measurements.", "cell": {"atoms": "In42 Ga14 Zn14 O98", "side_Å": 13.07, "film's_density_g/cm³": 6.27}, "site": "cell 5, site 99 (In3Zn), an O that was chosen at random, apart from its cell's others", "charges": [{"charge": "+2", "start": {"vacant_O_site_in_the_perfect_film,_which_isn't_the_chosen_one": {"its_metals_(and_how_many_O_each_has)": "In at 2.08 Å (5 O), In at 2.12 Å (6 O), In at 2.26 Å (5 O)", "Bader_charge_e": -1.28, "electron's_potential_energy_over_the_mean_at_O_eV": 0.61}}, "search": "19 relaxations at neighbouring places, 25 NEBs and 26 saddles", "hops": [{"hop": "the vacancy moves", "saddles_on_the_way": 3, "film's_change": {"furthest_move": "O by 2.53 Å", "move_over_0.5_Å": "2 O, 1 In, 2 Zn and 1 Ga", "bonds_broken": "5 In–O, 1 Ga–O and 3 Zn–O", "bonds_made": "4 In–O and 3 Zn–O"}, "saddle": {"its_unstable_mode_moves_most": "O", "moving_O's_metals": "Zn at 1.96 Å (4 O), In at 2.19 Å (5 O), In at 2.29 Å (6 O)", "atoms_within_3.5_Å_of_the_moving_O_xyz": "O 0.00 0.00 0.00; Zn 1.72 -0.12 -0.93; In -1.11 1.86 0.30; In 0.06 -2.15 0.79; Ga 0.79 0.66 2.48; O 1.24 -1.12 2.22; O -0.91 1.30 2.34; O 1.20 -2.52 -1.10; O 1.20 -0.01 -2.79; O -2.23 1.62 -1.46; O -1.67 -1.61 2.13; In -2.76 -0.35 -1.64; O 3.28 0.06 0.10; In 0.24 -1.82 -2.78; O -1.72 -2.00 -2.18", "imaginary_wavenumber_cm⁻¹": 72}, "end": {"metals_about_the_emptied_site": "In2GaZn"}, "end_over_the_start_eV": {"r²SCAN": 0.31, "HSE06": 0.34, "DD-PBE0": 0.35, "HISS": 0.4, "HSE06, relaxed": 0.31}, "barrier_eV": {"r²SCAN": 0.75, "HSE06": 0.75, "DD-PBE0": 0.75, "HISS": 0.78, "HSE06, relaxed": 0.75}, "barrier's_range_across_methods": {"eV": 0.03, "percent_of_their_mean": 4}, "zero-point_change_eV": -0.01, "other_saddles_that_slow_it": [{"over_r²SCAN's_highest_eV": {"r²SCAN": -0.03, "HSE06": 0.02, "DD-PBE0": 0.02, "HISS": 0.07}, "imaginary_wavenumber_cm⁻¹": 70, "zero-point_change_eV": -0.01, "prefactor_THz": {"100 °C": 7.0, "250 °C": 6.9, "400 °C": 6.8}}], "rates": {"100 °C": {"prefactor_THz": 8.7, "log10_of_the_rate_per_second": {"r²SCAN": 2.6, "HSE06": 2.3, "DD-PBE0": 2.2, "HISS": 1.3, "HSE06, relaxed": 2.2}, "range_in_decades": 1.3}, "250 °C": {"prefactor_THz": 9.0, "log10_of_the_rate_per_second": {"r²SCAN": 5.5, "HSE06": 5.2, "DD-PBE0": 5.2, "HISS": 4.6, "HSE06, relaxed": 5.2}, "range_in_decades": 0.9}, "400 °C": {"prefactor_THz": 9.1, "log10_of_the_rate_per_second": {"r²SCAN": 7.1, "HSE06": 6.9, "DD-PBE0": 6.8, "HISS": 6.4, "HSE06, relaxed": 6.9}, "range_in_decades": 0.7}}, "notes": ["Its rates count the other saddle given too, while the barrier and the prefactor beside them are those of r²SCAN's highest alone. A height over it is from single points at both saddles, as the search left them, with spin tested only at a narrow gap. Relaxed HSE06 takes HSE06's."]}, {"hop": "the vacancy moves", "saddles_on_the_way": 3, "film's_change": {"furthest_move": "O by 2.87 Å", "move_over_0.5_Å": "6 O, 1 In and 2 Zn", "bonds_broken": "5 In–O, 1 Ga–O and 4 Zn–O", "bonds_made": "5 In–O and 4 Zn–O"}, "saddle": {"its_unstable_mode_moves_most": "O", "moving_O's_metals": "In at 2.05 Å (5 O), In at 2.06 Å (5 O)", "atoms_within_3.5_Å_of_the_moving_O_xyz": "O 0.00 0.00 0.00; In 1.45 -1.41 0.36; In -1.32 0.38 -1.53; O 1.90 -0.28 2.17; O 2.16 2.01 0.02; In 0.18 2.96 0.04; O -2.77 1.13 0.03; O -0.55 -1.21 -2.74; O 0.04 -3.03 0.36; O -0.96 2.48 -1.66; O 0.41 2.43 2.11; Ga 2.05 1.64 1.94; In -1.67 -2.37 1.54; Zn -0.82 -2.86 -1.50; O 2.54 -1.68 -1.47; O -2.41 -2.35 -0.54; Zn -2.63 0.96 1.94; In 1.45 -0.91 -3.03", "imaginary_wavenumber_cm⁻¹": 38}, "end": {"metals_about_the_emptied_site": "In2Zn2"}, "end_over_the_start_eV": {"r²SCAN": 0.94, "HSE06": 0.86, "DD-PBE0": 0.85, "HISS": 0.73, "HSE06, relaxed": 0.86}, "barrier_eV": {"r²SCAN": 1.11, "HSE06": 1.05, "DD-PBE0": 1.04, "HISS": 0.94}, "barrier's_range_across_methods": {"eV": 0.17, "percent_of_their_mean": 16}, "zero-point_change_eV": 0.06, "rates": {"100 °C": {"prefactor_THz": 0.33, "log10_of_the_rate_per_second": {"r²SCAN": -3.5, "HSE06": -2.6, "DD-PBE0": -2.5, "HISS": -1.2}, "range_in_decades": 2.3}, "250 °C": {"prefactor_THz": 0.46, "log10_of_the_rate_per_second": {"r²SCAN": 1.0, "HSE06": 1.6, "DD-PBE0": 1.6, "HISS": 2.6}, "range_in_decades": 1.6}, "400 °C": {"prefactor_THz": 0.53, "log10_of_the_rate_per_second": {"r²SCAN": 3.4, "HSE06": 3.9, "DD-PBE0": 3.9, "HISS": 4.7}, "range_in_decades": 1.3}}, "notes": ["At the saddle, a run in relaxed HSE06 failed."]}, {"hop": "the vacancy moves", "saddles_on_the_way": 3, "film's_change": {"furthest_move": "O by 3.29 Å", "move_over_0.5_Å": "2 O, 1 In and 2 Zn", "bonds_broken": "4 In–O, 1 Ga–O and 3 Zn–O", "bonds_made": "4 In–O and 1 Zn–O"}, "saddle": {"its_unstable_mode_moves_most": "O", "moving_O's_metals": "In at 2.07 Å (5 O), In at 2.11 Å (5 O)", "atoms_within_3.5_Å_of_the_moving_O_xyz": "O 0.00 0.00 0.00; In 1.78 -0.68 0.80; In -0.89 0.80 1.74; O -1.95 0.55 -1.60; In -0.40 -2.50 -0.81; O 1.71 -1.75 -1.08; O 0.46 -0.58 2.61; Ga -2.98 -0.41 -0.37; In 1.24 -0.54 -2.84; O -2.86 0.20 1.32; O 2.90 1.11 0.71; In 2.23 2.30 -0.78; O -2.48 -2.21 -0.43; O -0.47 -1.82 -2.85", "imaginary_wavenumber_cm⁻¹": 125}, "end": {"metals_about_the_emptied_site": "In2Ga"}, "end_over_the_start_eV": {"r²SCAN": 0.92, "HSE06": 0.85, "DD-PBE0": 0.84, "HISS": 0.71, "HSE06, relaxed": 0.86}, "barrier_eV": {"r²SCAN": 1.35, "HSE06": 1.3, "DD-PBE0": 1.3, "HISS": 1.25, "HSE06, relaxed": 1.31}, "barrier's_range_across_methods": {"eV": 0.1, "percent_of_their_mean": 8}, "zero-point_change_eV": 0.03, "rates": {"100 °C": {"prefactor_THz": 1.5, "log10_of_the_rate_per_second": {"r²SCAN": -6.1, "HSE06": -5.4, "DD-PBE0": -5.4, "HISS": -4.8, "HSE06, relaxed": -5.5}, "range_in_decades": 1.3}, "250 °C": {"prefactor_THz": 1.8, "log10_of_the_rate_per_second": {"r²SCAN": -0.8, "HSE06": -0.3, "DD-PBE0": -0.3, "HISS": 0.2, "HSE06, relaxed": -0.4}, "range_in_decades": 1.0}, "400 °C": {"prefactor_THz": 2.0, "log10_of_the_rate_per_second": {"r²SCAN": 2.2, "HSE06": 2.5, "DD-PBE0": 2.5, "HISS": 2.9, "HSE06, relaxed": 2.5}, "range_in_decades": 0.7}}}]}, {"charge": "0", "start": {"vacant_O_site_in_the_perfect_film": {"its_metals_(and_how_many_O_each_has)": "Zn at 2.10 Å (4 O), In at 2.10 Å (5 O), In at 2.18 Å (5 O), In at 2.24 Å (6 O)", "Bader_charge_e": -1.27, "electron's_potential_energy_over_the_mean_at_O_eV": 0.24}, "trapped_electrons": {"of_the_highest_filled_level": "In with 3 O has 16% (and gains 0.66 e), In with 3 O has 12% (and gains 0.48 e)", "closest_of_those_metals": "In–In at 2.74 Å, against 3.16 in the perfect film"}}, "search": "13 relaxations at neighbouring places, 12 NEBs and 15 saddles", "ionising": "It can give electrons to the conduction band. In r²SCAN the lowest such way found has its top 0.09 eV over the start. That is only an upper bound, and has no rate, since the band lies well over its true edge at this k-point.", "hops": "None with a converged saddle and its electrons trapped all the way was found within about 3.5 eV, which doesn't show that there is none."}], "note_on_the_runs": "A run of rough relaxations has up to four, with the time of all and the steps of the longest.", "run_times": ["rough r²SCAN relaxations of a search, in our DFT code, 6 runs (167 atoms): 234 to 507 s each on 8 vCPUs (AMD EPYC).", "rough r²SCAN bands, with their saddles and descents, in our DFT code, 25 runs (167 atoms): 119 to 1,175 s each on 8 vCPUs (AMD EPYC, Intel Xeon).", "r²SCAN saddle search and single point, in our DFT code, 4 runs (167 atoms): 198 to 384 s each on 8 vCPUs (AMD EPYC).", "single points in HSE06, DD-PBE0, HISS, with the search for lower states, in our DFT code, 6 runs (167 atoms): 38 to 69 s each on one H200.", "HSE06 saddle search and single point, in our DFT code, 2 runs (167 atoms): 30 to 35 s each on one H200.", "r²SCAN relaxation and single point, in our DFT code, 3 runs (167 atoms): 238 to 291 s each on 8 vCPUs (AMD EPYC).", "HSE06 relaxation and single point, in our DFT code, 3 runs (167 atoms): 22 to 23 s each on one H200.", "the whole cell's rough r²SCAN force constants, by finite differences, in our DFT code, 4 runs (167 atoms): 165 to 228 s each on one H200.", "rough r²SCAN relaxations of a search, in our DFT code, 4 runs (167 atoms): 89 to 813 s each on 4 vCPUs (AMD EPYC, Intel Xeon).", "rough r²SCAN bands, with their saddles and descents, in our DFT code, 12 runs (167 atoms): 348 to 5,903 s each on 4 vCPUs (AMD EPYC, Intel Xeon).", "the whole cell's rough r²SCAN force constants, by finite differences, in our DFT code, 2 runs (167 atoms): 196 to 223 s each on one H100.", "single points in r²SCAN, HSE06, DD-PBE0, HISS, with the search for lower states, in our DFT code, 4 runs (167 atoms): 41 to 60 s each on one H100."]}